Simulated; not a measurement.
{"formula": "Y4SnSb2", "space_group": "I-42d", "property": "plasma frequency and Fermi velocity", "method": {"name": "r²SCAN+rVV10", "program": "The DFT code and BoltzTraP2 26.3.1", "known_error": "In our tests on 28 metals, its plasma frequencies missed the measured ones by 13% in the median and were mostly too high, most of all in the magnets Fe and FeSn, at 1.7 and 2.6 times the measured."}, "notes": ["BoltzTraP2 interpolated the bands from 138 irreducible k-points. The sums over the Fermi surface are at 300 K, without spin–orbit coupling. The plasma frequency is Drude's, unscreened. All electrons are taken to have one mean free path λ, which isn't calculated. Correlations that make electrons heavier are left out.", "These are the figures of the magnetic order that is given, and can change much with that order."], "caution": "The crystal's structure or ground state is in some doubt; see the notes after the results.", "values": {"plasma_frequency_eV": 1.77, "rms_fermi_velocity_1e5_m_per_s": 2.69, "resistivity_times_mean_free_path_1e-16_ohm_m2": 45.4, "lowest_plasma_frequency_eV": 1.75, "highest_plasma_frequency_eV": 1.81, "resistivity_times_mean_free_path_along_best_axis_1e-16_ohm_m2": 43.5, "resistivity_times_mean_free_path_along_worst_axis_1e-16_ohm_m2": 46.4, "spin_polarisation_of_current_percent": 97}, "structure": {"cell": {"a": 9.203, "c": 9.229}, "sites": [["Y", "16e", 0.0713, 0.1789, 0.3025], ["Sn", "4a", 0, 0, 0], ["Sb", "8d", 0.3765, 0.25, 0.125]], "relaxed_in": "r²SCAN+rVV10", "starting_structure": "a guess, made by putting other elements into another crystal's structure, and relaxing or resizing it with learned potentials"}, "ground_state": {"method": "r²SCAN+rVV10", "program": "dft", "energy_above_hull_meV_per_atom": 45, "magnetic_order": "ferromagnetic"}, "notes_on_the_results": {"notes": ["The plasma frequency is 1.75 eV in the ab plane and 1.81 along c, with a root mean square of 1.77.", "The resistivity times λ is 46.4 × 10⁻¹⁶ Ω m² in the ab plane and 43.5 along c, with a harmonic mean of 45.4.", "The mean plasma frequency is 1.76 eV for the majority spin and 0.23 eV for the minority spin, which add in squares. In these sums the two spins have 0.42 and 0.04 states per eV and atom, with root-mean-square velocities of 2.79 and 1.18 × 10⁵ m/s. With one relaxation time, the current's spin polarisation is 97%, in favour of the majority spin.", "The remaining notes are on the crystal's structure and ground state.", "DFT often gives a metal weak moments that the real one lacks, so this one's may not be real."]}, "run_times": {"this_property": ["r²SCAN+rVV10 single point with band energies, 5 runs (14 atoms, 256 k-points, spin-polarised): from 31 s (bands at 27 k-points) to 2.0 min (bands at 320 k-points) on 16 vCPUs, summing to 6.5 min.", "BoltzTraP2, band interpolation and Boltzmann transport, 3 runs (14 atoms, 17 bands): from 6 s (60 irreducible k-points) to 7 s (138 irreducible k-points) on 4 vCPUs (AMD EPYC), summing to 20 s.", "Together these used 1.8 vCPU-hours."]}}